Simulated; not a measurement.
{"formula": "Ga4Te3", "space_group": "Pnnm", "property": "orbital make-up of the electronic states", "method": {"name": "r²SCAN+rVV10, with Löwdin's projections of the states", "program": "our DFT code", "known_error": "In our tests on 61 crystals, our DFT code and VASP agreed within 0.05 eV on a centre and 1 point on a share nine times in ten, but another choice of orbitals often changes a share by 10 to 60% of itself, and typically moves a centre by 0.1 eV, or by 0.3 for an early metal's d and 0.7 for a metal's p."}, "notes": ["Our DFT code projects the states on free atoms' orbitals, made orthogonal by Löwdin's method, and our own script averages over energy, so counts and shares are approximate.", "A shell's centre is the mean energy of the middle 80% of its filled states, over all its element's atoms, and its marks are the means around their 10% and 90% points. Its count includes its share of the bonds, so a formally empty shell has one too.", "Energies are from the valence-band top, and states are counted down to −17 eV. A shell may have gaps between its marks, so its centre is a mean and needn't be a level. Weight in a distant band can pull a mark far out, and the centre too.", "The shares of the highest filled and the lowest empty state are means over any states that are degenerate with them. Those within 0.3 eV can differ, since a flatter band nearby can outweigh that state.", "The rest of the states lies in shells that aren't named, such as most elements' outer s, or in no orbital, as between the atoms.", "These states are calculated without spin–orbit coupling, which would split Te 5p."], "caution": "The crystal's structure or ground state is in some doubt; see the notes after the results.", "values": {"filled_shells": {"Ga 4s": {"electrons_per_atom": 1.3, "centre_eV": -5.82, "lower_mark_eV": -9.7, "upper_mark_eV": -1.6}, "Ga 4p": {"electrons_per_atom": 1.8, "centre_eV": null, "lower_mark_eV": null, "upper_mark_eV": -1.3}, "Te 5s": {"electrons_per_atom": 1.7, "centre_eV": -11.45, "lower_mark_eV": -12.6, "upper_mark_eV": -6.7}, "Te 5p": {"electrons_per_atom": 4.2, "centre_eV": -3.07, "lower_mark_eV": -6.4, "upper_mark_eV": -1.1}}, "shares_within_0.3_eV_of_the_valence_band_top_percent": {"Te 5p": 55, "Ga 4s": 27, "Ga 4p": 14, "Te 5s": 2, "the rest": 2}, "shares_within_0.3_eV_of_the_conduction_band_bottom_percent": {"Ga 4s": 39, "Ga 4p": 30, "Te 5p": 22, "Te 5s": 5, "the rest": 4}, "shares_of_the_highest_filled_state_percent": {"Te 5p": 56, "Ga 4s": 27, "Ga 4p": 14, "Te 5s": 2, "the rest": 2}, "shares_of_the_lowest_empty_state_percent": {"Ga 4s": 33, "Ga 4p": 31, "Te 5p": 20, "Te 5s": 13, "the rest": 3}}, "structure": {"cell": {"a": 11.949, "b": 14.713, "c": 4.203}, "sites": [["Ga", "4g", 0.0338, 0.1909, 0], ["Ga", "4g", 0.112, 0.4331, 0], ["Ga", "4g", 0.1454, 0.0508, 0], ["Ga", "4g", 0.1428, 0.7193, 0], ["Te", "4g", 0.3564, 0.4383, 0], ["Te", "4g", 0.3623, 0.1027, 0], ["Te", "4g", 0.3535, 0.7794, 0]], "relaxed_in": "r²SCAN+rVV10", "starting_structure": "a guess, made by putting other elements into another crystal's structure, and relaxing or resizing it with learned potentials"}, "ground_state": {"method": "r²SCAN+rVV10", "program": "our DFT code", "energy_above_hull_meV_per_atom": 85, "magnetic_order": "none"}, "notes_on_the_results": {"notes": ["Part of Ga 4p lies far down, among the s bands, which pull its lower mark down to −11.7 eV, and can pull its centre too, which comes out at −4.31 eV, so neither is given as a value.", "The remaining notes are on the crystal's structure and ground state.", "The ground state's band edges weren't searched for again with spin–orbit coupling, so its gap with that may be too wide.", "In r²SCAN+rVV10, a gap as narrow as this crystal's is often half the real one, or less."]}, "run_times": {"this_property": ["Our DFT code, r²SCAN+rVV10 single point with density of states (28 atoms, 63 k-points, 260-point k-mesh for the density of states): 2.1 min on 16 vCPUs (AMD EPYC)."]}}